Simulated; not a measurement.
{"property": "nucleation of a metal on a surface: a small cluster, flat against heaped", "metal": "Cu", "atoms": 5, "substrate": "bare RuAl(110)", "series": ["Cu clusters on bare RuAl(110), by the number of atoms", "Clusters of 5 atoms on bare RuAl(110), by the metal", "Clusters of 5 Cu atoms, by the substrate"], "slab": "The slab was cut from the bulk crystal, with 4 atomic layers. The lowest 2 are held at the bulk's places. Its cell has 64 atoms. In r²SCAN+rVV10 this slab is slightly lower with weak magnetic moments, which may be an artefact of the functional.", "method": "Plane-wave PAW DFT, with a dipole correction, a 3×3 k-mesh and 0.15 eV of Gaussian smearing, from which the energies are extrapolated to none. PBEsol (cutoff 420 eV) chose the structures. r²SCAN+rVV10 (450 eV) and RPBE (420 eV) relaxed those again wherever they give a value, with no wider search. All are on r²SCAN+rVV10's lattice. In the DFT code each final energy had a search for lower electronic states with collinear spins, which doesn't try every magnetic order. There is no spin–orbit, zero-point or thermal term, and no vibrations were calculated. The free atom is in each method's lowest state, which needn't be the real atom's.", "search": "The learned potentials PET-MAD-S v1.6.0 and PET-OMat-S v1.0.0 (with D3) and a third one relaxed 470 random, grown and altered starts, and any that split or came within 4.3 Å of its periodic image was dropped. PBEsol at 420 eV on a 2×2 k-mesh shifted off Γ began to relax 20 of their low structures, and went on with 6, of which 3 had the full settings. A potential also chose some of the relaxations' steps, but every structure here ends on DFT's own forces (at most 0.06 eV/Å, or 0.08 in the other relaxed methods).", "definitions": "A cluster is heaped if an atom sits on top of others, or stands over 1.2 Å above one and clearly further from the slab, so an upright one counts. Any other is called flat, and can be tilted, puckered or even three-dimensional. Either may be a saddle. One under which a bond of the slab has parted counts apart, as reacted. Reactions, alloying and defects weren't searched for. But for their difference, the energies are of the lower of flat and heaped, and a positive binding is a gain.", "known_errors": "This method missed our own marks against measurements. In r²SCAN+rVV10, dimers' binding on metals had a median error of 47% (0.09 eV; always guessing the measured median gives 34%), too strong in 6 of 14, with the right sign in 10 of 11 changes over 0.1 eV. Lone atoms' binding, nearly all on metals, had a median error of 26% (0.53 eV; always guessing the measured median gives 15%), too strong in 21 of 26, with the right sign in 48 of 62 changes over 0.1 eV. Whether the flat cluster of six is the lower gave the observed wetting in 50 of 59 pairs, and wrongly said 'wets' in 9 and 'does not wet' in 0, while guessing that metals alone are wetted gets 50. No nitride, silica or passivated face was among these. A search of twice the effort from another seed, on 25 random pairs of this sort, ended over 0.1 eV lower for 8 of 129 structures and as much higher for 1 (by at most 1.2 eV, or 11% of that one's binding against free atoms). It found 6 forms that the first hadn't, and missed 3. With a denser mesh (and a metal one layer thicker) or a wider sheet, the binding per atom of 12 clusters of four against free atoms moved by at most 0.09 eV (2%). Heaped less flat moved by at most 0.11 eV (10% of its mean size), but for one case whose new search missed the lowest heap, by 2.0 eV.", "doubts": ["Some of these results are doubtful; see the notes after them."], "energies_eV": {"heaped less flat, for the whole cluster (positive if flat is lower)": {"PBEsol": 0.64, "r²SCAN+rVV10": 0.68, "RPBE": 0.42}, "binding per atom, against lone adatoms": {"PBEsol": 0.33, "r²SCAN+rVV10": 0.37, "RPBE": 0.24}, "binding of the last atom, against a lone adatom": {"PBEsol": 0.52, "r²SCAN+rVV10": 0.56, "RPBE": 0.4}, "energy per atom over the bulk metal": {"PBEsol": 0.24, "r²SCAN+rVV10": 0.29, "RPBE": 0.12}, "binding per atom, against free atoms": {"PBEsol": 3.84, "r²SCAN+rVV10": 3.84, "RPBE": 2.92}, "binding against two clusters, of 3 and 2 atoms": {"PBEsol": 0.78, "r²SCAN+rVV10": 0.83, "RPBE": 0.53}}, "agreement_on_the_sign": {"heaped less flat, for the whole cluster (positive if flat is lower)": "all 3 methods agree", "binding per atom, against lone adatoms": "all 3 methods agree"}, "structures_in_PBEsol": {"surface_cell_ang": [[11.91, 0.0], [-5.95, 8.42]], "flat": {"shape": "planar", "raised_atoms": 0, "distances_between_neighbours_ang": [2.45, 2.45, 2.48, 2.48, 2.49, 2.64, 2.78], "each_atom's_nearest_in_the_slab_ang": ["Ru 2.47, Ru 2.47, Al 2.70", "Al 2.42, Al 2.51, Ru 2.70", "Ru 2.39, Ru 2.56, Al 2.64", "Ru 2.43, Ru 2.54", "Al 2.36, Al 2.51, Ru 2.70"], "heights_over_the_clean_slab's_highest_atom_but_H_ang": [1.89, 1.83, 1.9, 1.98, 1.78], "largest_move_of_a_slab_atom_but_H_ang": 0.19, "bader_charge_e": -0.9, "atoms'_Hirshfeld_moments_muB": [0.0, 0.0, 0.0, 0.0, 0.0], "moment_of_the_cell_muB": 0.0, "work_function_eV": 4.5, "binding_within_the_cluster_lifted_off_and_frozen_eV": 8.92, "binding_of_that_frozen_cluster_to_the_slab_eV": 10.27, "distance_to_its_periodic_image_ang": 5.4, "atoms_from_its_middle_ang": ["Cu -0.61 -2.46 0.01", "Cu 0.73 -0.42 -0.04", "Cu 2.28 1.52 0.02", "Cu -0.49 1.70 0.10", "Cu -1.90 -0.34 -0.10"], "nearest_slab_atoms_ang": ["Al -0.60 -0.38 -2.06", "Ru 0.88 1.76 -1.90", "Ru 1.02 -2.42 -1.84", "Ru -2.25 -2.40 -1.84", "Al -3.70 -0.30 -1.85", "Al 2.46 -0.31 -1.86", "Ru -2.14 1.72 -1.83", "Ru 3.96 1.78 -1.88", "Al -0.62 -4.43 -1.83", "Al -0.64 3.83 -1.81", "Al 2.39 3.82 -1.81"]}, "heaped": {"shape": "three-dimensional", "raised_atoms": 1, "distances_between_neighbours_ang": [2.38, 2.38, 2.38, 2.38, 2.61, 2.61, 2.62, 2.62], "each_atom's_nearest_in_the_slab_ang": ["Al 2.42, Ru 2.49, Ru 2.62", "Al 3.83", "Al 2.42, Ru 2.49, Ru 2.63", "Al 2.42, Ru 2.49, Ru 2.63", "Al 2.42, Ru 2.49, Ru 2.63"], "heights_over_the_clean_slab's_highest_atom_but_H_ang": [1.9, 3.4, 1.9, 1.9, 1.9], "largest_move_of_a_slab_atom_but_H_ang": 0.12, "bader_charge_e": -0.78, "atoms'_Hirshfeld_moments_muB": [0.0, 0.0, 0.0, 0.0, 0.0], "moment_of_the_cell_muB": 0.0, "work_function_eV": 4.51, "binding_within_the_cluster_lifted_off_and_frozen_eV": 8.83, "binding_of_that_frozen_cluster_to_the_slab_eV": 9.72, "distance_to_its_periodic_image_ang": 6.7, "atoms_from_its_middle_ang": ["Cu -1.31 1.31 -0.30", "Cu 0.00 0.00 1.20", "Cu -1.31 -1.31 -0.30", "Cu 1.31 -1.31 -0.30", "Cu 1.31 1.31 -0.30"], "nearest_slab_atoms_ang": ["Al 1.49 0.00 -2.33", "Al -1.49 0.00 -2.32", "Ru 0.00 2.20 -2.22", "Ru 0.00 -2.20 -2.22", "Ru -2.96 2.11 -2.18", "Ru 2.96 -2.11 -2.18", "Ru -2.96 -2.11 -2.18", "Ru 2.96 2.10 -2.18"]}}, "lone_adatom": {"binding_against_the_free_atom_eV": {"PBEsol": 3.5, "r²SCAN+rVV10": 3.47, "RPBE": 2.68}, "in_PBEsol": {"each_atom's_nearest_in_the_slab_ang": ["Ru 2.43, Ru 2.43, Al 2.74, Al 2.75"], "heights_over_the_clean_slab's_highest_atom_but_H_ang": [1.84], "largest_move_of_a_slab_atom_but_H_ang": 0.08, "bader_charge_e": -0.11, "atoms'_Hirshfeld_moments_muB": [0.0], "moment_of_the_cell_muB": 0.0, "work_function_eV": 4.57}}, "free_atom's_unpaired_electrons": {"PBEsol": 1.0, "r²SCAN+rVV10": 1.0, "RPBE": 1.0}, "bulk_metal_cohesive_energy_eV": {"PBEsol": 4.08, "r²SCAN+rVV10": 4.14, "RPBE": 3.04}, "clean_slab_in_PBEsol": {"work_function_eV": 4.78}, "other_runs": "Those of the lone adatom, the clean slab and the other references are in this pair's record of two atoms, and each smaller cluster's in its own.", "notes_on_the_results": {"doubts": ["The program questioned the state or energy of the lone adatom in r²SCAN+rVV10 (lower_energy_magnetic_state), the heaped cluster of 4 in r²SCAN+rVV10 (lower_energy_magnetic_state), the flat cluster in r²SCAN+rVV10 (lower_energy_magnetic_state) and the clean slab in r²SCAN+rVV10 (lower_energy_magnetic_state).", "The clean slab is magnetic in r²SCAN+rVV10, which may be an artefact, and the energies there include whatever of that magnetism the metal quenches."]}, "run_times": ["relaxations with a learned potential, and not DFT, 5 runs (69 atoms): 1 to 14 s each on one shared H100.", "search for a cluster's structures on the learned potential PET-MAD-S v1.6.0 (69 atoms): 194 s on 8 vCPUs (Intel Xeon).", "search for a cluster's structures on the learned potential PET-OMat-S v1.0.0 (69 atoms): 144 s on 8 vCPUs (Intel Xeon).", "PBEsol points of a first look at a cluster, in the DFT code, 11 runs (69 atoms): 27 to 69 s each on 8 vCPUs (AMD EPYC, Intel Xeon).", "PBEsol points of a first look at a cluster (first steps chosen on PET-MAD-S v1.6.0, corrected to them), in the DFT code, 6 runs (69 atoms): 46 to 114 s each on 8 vCPUs (AMD EPYC, Intel Xeon).", "PBEsol points of a first look at a cluster (first steps chosen on PET-OMat-S v1.0.0, corrected to them), in the DFT code, 3 runs (69 atoms): 34 to 84 s each on 8 vCPUs (AMD EPYC, Intel Xeon).", "PBEsol points that relax a cluster, in the DFT code, 2 runs (69 atoms): 57 to 88 s each on 8 vCPUs (AMD EPYC, Intel Xeon).", "PBEsol points that relax a cluster, with the search for lower states (first steps chosen on PET-OMat-S v1.0.0, corrected to them), in the DFT code (69 atoms): 158 s on 16 vCPUs (AMD EPYC).", "PBEsol points that relax a cluster, with the search for lower states (first steps chosen on PET-MAD-S v1.6.0, corrected to them), in the DFT code, 2 runs (69 atoms): 153 to 582 s each on 16 vCPUs (AMD EPYC, Intel Xeon).", "r²SCAN+rVV10 points that relax a cluster, with the search for lower states (first steps chosen on PET-OMat-S v1.0.0, corrected to them), in the DFT code (69 atoms): 307 s on 16 vCPUs (AMD EPYC).", "RPBE points that relax a cluster, with the search for lower states (first steps chosen on PET-OMat-S v1.0.0, corrected to them), in the DFT code (69 atoms): 157 s on 16 vCPUs (AMD EPYC).", "PBEsol single points of a cluster lifted off its slab, with the search for lower states, in the DFT code, 2 runs (5 atoms): 33 to 46 s each on 8 vCPUs (AMD EPYC, Intel Xeon).", "r²SCAN+rVV10 points that relax a cluster, with the search for lower states (first steps chosen on PET-MAD-S v1.6.0, corrected to them), in the DFT code (69 atoms): 1,089 s on 16 vCPUs (Intel Xeon).", "RPBE points that relax a cluster, with the search for lower states (first steps chosen on PET-MAD-S v1.6.0, corrected to them), in the DFT code (69 atoms): 168 s on 16 vCPUs (AMD EPYC)."]}